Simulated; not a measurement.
{"reaction": "Pt(MeCp)(CH3)2(OH) + H2O → Pt(MeCp)(CH3)(OH)2 + CH4", "what": "Protolysis in the gas: the OH of H2O takes the place of CH3 on Pt, and that leaves with its H.", "abbreviations": {"MeCp": "methylcyclopentadienyl, C6H7"}, "about": "One reaction of two uncharged molecules in the gas. The first is a precursor for atomic layer or chemical vapour deposition, a fragment of one or the product of its earlier exchanges, and the other a co-reactant, etchant, by-product or radical that it may meet. Such reactions run where doses overlap, and are only analogues of those on a surface. The reaction was listed by rule, so the same pair may react faster in another way, and its molecules may never have been made. Each is taken as a monomer, though some, such as BH3 and many of Al's, dimerise. Formulas show which atoms are joined, and no multiple bonds.", "method": {"program": "PySCF 2.15.1, in Gaussian basis sets with density fitting. Elements beyond Kr have scalar-relativistic core potentials, and lighter ones no relativity.", "search": "The learned potential OrbMol-v2 searched each molecule's shapes, conformers and spins. It sought the path from random guesses with the bonds half made, and by drawing the free molecules together, and followed each saddle down on both sides. Isomers of one complex are taken to interconvert freely.", "structures": "The lowest few forms of each molecule and the lowest path's saddles were relaxed in ωB97X-D3(BJ), in def2-TZVP with def2-SVP on C and H. So were that path's intermediates, and the reactants' complex and the deepest one where the potential binds them by over 34 kJ/mol, in one whole spin. That functional also gave the harmonic vibrations (by finite differences), the dipoles, the Mayer bond orders and the Hirshfeld charges, whose free atoms are spherical, spin-restricted Hartree–Fock ones.", "energies": "Single points on those structures in def2-TZVPD, with no counterpoise correction. ωB97M-V is the main method, and each molecule has the spin that is lowest in it. Open shells are unrestricted, and so is a singlet saddle, pair's complex or molecule with a partly filled d shell, where ωB97X-D3(BJ) finds that lower. Those states were tested for stability only in that functional, from which the others start. The d⁰ molecules of Cr, Ru and Os were tested too, unless a doubt says otherwise, but are taken as open shells only where all four functionals prefer that by 8 kJ/mol or more, since exact exchange favours it. Other singlet molecules are restricted and untested. r²SCAN has no exact exchange, and usually puts barriers too low. Spin–orbit coupling is left out, but for the levels of free O, OH and halogen atoms, which are from separate first-order PBE0 runs in our DFT code.", "thermal_terms": "Ideal gases at 1 bar, of rigid rotors with unscaled harmonic vibrations, each in one conformer. The entropy of modes under about 100 cm⁻¹ is damped by Grimme's formula. All the methods share these terms.", "rates": "Transition-state theory from the free reactants over each saddle, with Eckart's tunnelling. That is in series with their meeting, as hard spheres 5 Å across, and with the products' parting, by detailed balance with such a meeting (or for a single product, with its falling apart at kT/h). They're forward rates, in the limit of high pressure, with any complex in a steady state. An error of 10 kJ/mol changes one eightfold at 300 °C. The shared entropies' error can be tenfold too, and isn't in the spread."}, "known_errors": ["Against measurements on small molecules, ωB97M-V missed three of our five marks. Its reaction enthalpies are off by 7 kJ/mol on average (8%) in 27 cases with no transition metal, which passed, and by 20 (24%) in 14 with one, which missed. Its 16 rates of abstraction are off threefold on average, which passed. Its 12 other rates are off twentyfold, and their changes between like cases by 106%, which missed. The worst are its only two of transition metals: Ti(NMe2)4 with NH3 is ten million times too slow, for no known reason, and Fe(CO)4 with H2, which changes spin, 20,000 times too fast. Its 20 activation energies are off by 7 kJ/mol (42%), which missed. In that order CCSD(T), which lacks that Ti case, is off by 6%, 16%, elevenfold, eightfold and 21%. Four more cases have no calculated rate. Nearly all the rates are of silanes and germanes, and none is of Mo, W, Ru, Rh or Ir, nor of an exchange between centres, a silylation, an addition to an oxo or a transfer of O.", "In 47 random cases with a rate, most of them small, a separate search from other random starts gave one over ten times higher in 1 (2%), by 300,000 times, and over ten times lower in 2.", "DFT refines only the potential's lowest saddle for a stage, unless that fails. "], "molecules": {"Pt(MeCp)(CH3)2(OH)": {"spin": "singlet", "reacting_bonds": ["Pt–C 2.05 Å, order 0.95"], "charges_e": ["Pt +0.54"], "dipole_D": 2.87, "symmetry_number": 1}, "H2O": {"spin": "singlet", "reacting_bonds": ["H–O 0.96 Å, order 1.00"], "dipole_D": 2.05, "symmetry_number": 2}, "Pt(MeCp)(CH3)(OH)2": {"spin": "singlet", "reacting_bonds": ["Pt–O 1.98 Å, order 0.81"], "charges_e": ["Pt +0.59"], "dipole_D": 4.47, "symmetry_number": 1}, "CH4": {"spin": "singlet", "reacting_bonds": ["H–C 1.10 Å, order 1.00"], "dipole_D": 0.0, "symmetry_number": 12}}, "reaction_enthalpy_at_298_K_kJ_mol": {"ωB97M-V": 29.2, "PW6B95-D3(BJ)": 22.6, "PBE0-D3(BJ)": 29.1, "r²SCAN-D4": 15.0, "range": "14.2 kJ/mol, 59% of their mean size", "signs": "agree"}, "of_which_zero_point_kJ_mol": 2.6, "reaction_entropy_at_298_K_J_mol_K": -19.8, "ωB97M-V_reaction_free_energy_at_1_bar_kJ_mol": {"100 °C": 36.5, "200 °C": 38.5, "300 °C": 40.5, "400 °C": 42.6}, "paths": [{"whole_spin": "singlet", "tries": 192, "path": "The lowest found. A lower one may exist.", "stages": [{"saddle_between": "the reactants' complex and the products' complex, by descents on the potential, whose saddle is like this one", "imaginary_mode_cm-1": "1412i", "enthalpy_over_the_free_reactants_at_298_K_kJ_mol": {"ωB97M-V": 170.3, "PBE0-D3(BJ)": 156.0, "r²SCAN-D4": 137.6, "range": "32.7 kJ/mol, 21% of their mean size", "signs": "agree"}, "of_which_zero_point_kJ_mol": -3.7, "entropy_at_298_K_J_mol_K": -157.6, "parting": ["Pt–C 2.28 Å, order 0.50", "H–O 1.25 Å, order 0.43"], "forming": ["Pt–O 2.08 Å, order 0.53", "H–C 1.41 Å, order 0.46"], "charge_on_the_first_reactants_atoms_e": 0.07, "structure_Å": "Pt 0.00 0.00 0.00; C -0.99 1.74 -0.18; H -1.92 1.53 -0.71; H -1.18 2.14 0.82; H -0.34 2.42 -0.75; C 0.34 0.01 -2.26; H 1.26 0.55 -2.00; H -0.25 0.67 -2.91; H 0.66 -0.89 -2.82; C -2.90 -0.03 2.26; H -2.77 0.81 2.97; H -3.77 -0.62 2.59; H -3.14 0.40 1.27; C -1.67 -0.87 2.18; C -0.29 -0.33 2.04; H -0.01 0.53 2.64; C 0.59 -1.53 1.99; H 1.68 -1.50 1.97; C -0.21 -2.64 1.94; H 0.14 -3.67 1.84; C -1.61 -2.23 2.08; H -2.46 -2.91 2.09; O 1.68 0.91 0.39; H 1.68 1.24 1.30; O -1.64 -0.97 -0.84; H -0.76 -0.63 -1.66; H -1.60 -1.90 -0.56"}], "lowest_complexes_found": [{"what": "the reactants' complex", "enthalpy_over_the_free_reactants_at_298_K_kJ_mol": {"ωB97M-V": -41.9, "PW6B95-D3(BJ)": -38.8, "PBE0-D3(BJ)": -41.4, "r²SCAN-D4": -40.7, "range": "3.1 kJ/mol, 8% of their mean size", "signs": "agree"}, "entropy_at_298_K_J_mol_K": -135.9, "parting": ["Pt–C 2.05 Å, order 0.96", "H–O 0.99 Å, order 0.95"], "forming": ["Pt–O 3.62 Å, order 0.03", "H–C 3.42 Å, order 0.00"], "charge_on_the_first_reactants_atoms_e": 0.1}]}], "rates": {"°C": [100, 200, 300, 400], "log10_rate_constant_cm3_per_molecule_and_s": {"ωB97M-V": [-37.8, -32.9, -29.6, -27.2], "PBE0-D3(BJ)": [-35.8, -31.3, -28.3, -26.1], "r²SCAN-D4": [-33.2, -29.3, -26.6, -24.7], "range": [4.6, 3.6, 3.0, 2.5]}, "ωB97M-V_log10_chance_per_collision": [-28.5, -23.6, -20.4, -18.0], "ωB97M-V_limited_at_300_°C_by": "a saddle", "ωB97M-V_tunnelling_factor_at_the_highest_saddle": [5.2, 2.5, 1.8, 1.5]}, "doubts": ["Some of these results are doubtful; see the notes after them."], "notes_on_the_results": {"doubts": ["The singlet saddle didn't converge in PW6B95-D3(BJ)."]}, "run_times": ["search over shapes, conformers and spins, with the learned potential OrbMol-v2, 4 runs (3 to 24 atoms): 9 to 296 s each on 4 vCPUs (AMD EPYC, Intel Xeon).", "ωB97X-D3(BJ) relaxations and vibrations, and single points in four functionals, in PySCF, 2 runs (22 to 24 atoms): 5,292 to 5,788 s each on 8 vCPUs (AMD EPYC).", "ωB97X-D3(BJ) relaxations and vibrations, and single points in four functionals, in PySCF, 2 runs (3 to 5 atoms): 15 to 18 s each on 4 vCPUs (AMD EPYC).", "search for a reaction's path, with the learned potential OrbMol-v2, 2 runs (27 atoms): 723 to 1,493 s each on 16 vCPUs (AMD EPYC, Intel Xeon).", "ωB97X-D3(BJ) saddle search and vibrations, and single points in four functionals, in PySCF (27 atoms): 5,204 s on 16 vCPUs (AMD EPYC).", "ωB97X-D3(BJ) relaxation of a complex, its vibrations, and single points in four functionals, in PySCF (27 atoms): 2,571 s on 16 vCPUs (AMD EPYC)."]}